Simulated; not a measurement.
{"series": "Adsorption of compounds of C on β-Si₃N₄(0001) with 6.0 NH₂ and 6.0 NH per nm²", "what_changes": "the ligands", "about": "These values are gathered from the members' own records, and the series may have further members that aren't given here. A pair of members is compared in the methods that have both. The methods disagree on it if two put it in opposite orders, each by more than any stated margin, and it's otherwise too close to tell if one is within that margin. Signs are counted likewise. A percentage is null where the mean size is within the margin. Agreement between methods doesn't show that they're right.", "quantities": [{"quantity": "adsorption energy, in eV", "methods_and_checks": ["Plane-wave PAW DFT, with one adsorbate in a periodic slab's cell. A learned potential proposed the poses, r²SCAN+rVV10 relaxed the best, and the other functionals took its lowest structure, which they relaxed again on metals and left as it was elsewhere, so another form may be lower in them. Each value is for the lowest structure found in which the adsorbate stays whole, counted from the clean slab and the free adsorbate, and is negative for binding. A member that reacted in every start, or in effect in its lowest structure, is missing. Reactions weren't searched for and no barrier was calculated, so a member with no remark on a lower product may be only metastable too. Members can also differ in their cell, as each one's coverage shows, and unlike surfaces in their slab's thickness and in how fully they're ended."], "members": [{"member": "CH4", "note": "0.7 per nm²; no bond to the surface; its class is unchecked against measurements", "r²SCAN+rVV10": -0.15, "rev-vdW-DF2": -0.12, "RPBE-D3": -0.15, "HSE06-D3": -0.16, "ωB97M-V": -0.15}, {"member": "CH3F", "note": "0.7 per nm²; no bond to the surface; its class is unchecked against measurements", "r²SCAN+rVV10": -0.29, "rev-vdW-DF2": -0.23, "RPBE-D3": -0.26, "HSE06-D3": -0.25, "ωB97M-V": -0.29}, {"member": "CH2F2", "note": "0.7 per nm²; no bond to the surface; its class is unchecked against measurements", "r²SCAN+rVV10": -0.4, "rev-vdW-DF2": -0.3, "RPBE-D3": -0.33, "HSE06-D3": -0.33, "ωB97M-V": -0.4}, {"member": "CHF3", "note": "0.7 per nm²; no bond to the surface; its class is unchecked against measurements", "r²SCAN+rVV10": -0.48, "rev-vdW-DF2": -0.37, "RPBE-D3": -0.38, "HSE06-D3": -0.39, "ωB97M-V": -0.48}, {"member": "CF4", "note": "0.7 per nm²; no bond to the surface; its class is unchecked against measurements", "r²SCAN+rVV10": -0.22, "rev-vdW-DF2": -0.14, "RPBE-D3": -0.12, "HSE06-D3": -0.14, "ωB97M-V": -0.2}], "agreement": {"margin": 0.05, "all methods": {"on_each_member's_sign": {"agree": 5, "disagree": 0}, "on_each_pair's_order": {"agree": 8, "disagree": 0, "too_close_to_tell": 2}}, "rev-vdW-DF2 against r²SCAN+rVV10": {"on_each_member's_sign": {"agree": 5, "disagree": 0}, "on_each_pair's_order": {"agree": 9, "disagree": 0, "too_close_to_tell": 1}, "mean_difference": 0.076, "mean_absolute_difference_as_percent_of_the_mean_size": 24.7, "mean_absolute_difference_in_changes_between_members_as_percent_of_their_mean_size": 23.8}, "RPBE-D3 against r²SCAN+rVV10": {"on_each_member's_sign": {"agree": 5, "disagree": 0}, "on_each_pair's_order": {"agree": 8, "disagree": 0, "too_close_to_tell": 2}, "mean_difference": 0.06, "mean_absolute_difference_as_percent_of_the_mean_size": 19.5, "mean_absolute_difference_in_changes_between_members_as_percent_of_their_mean_size": 32.1}, "HSE06-D3 against r²SCAN+rVV10": {"on_each_member's_sign": {"agree": 5, "disagree": 0}, "on_each_pair's_order": {"agree": 9, "disagree": 0, "too_close_to_tell": 1}, "mean_difference": 0.054, "mean_absolute_difference_as_percent_of_the_mean_size": 18.8, "mean_absolute_difference_in_changes_between_members_as_percent_of_their_mean_size": 28.6}, "ωB97M-V against r²SCAN+rVV10": {"on_each_member's_sign": {"agree": 5, "disagree": 0}, "on_each_pair's_order": {"agree": 9, "disagree": 0, "too_close_to_tell": 1}, "mean_difference": 0.004, "mean_absolute_difference_as_percent_of_the_mean_size": 1.3, "mean_absolute_difference_in_changes_between_members_as_percent_of_their_mean_size": 4.8}}}]}